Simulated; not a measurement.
{"property": "local vibrational modes of a defect", "host": "monoclinic ZrO₂", "formula": "ZrO2", "defect": "C on a site of O paired with Y on a site of Zr", "symbol": "C_O–Y_Zr", "charge": "-1", "space_group_of_the_host": "P2_1/c", "series": ["Local modes of C on a site of O paired with another defect, in monoclinic ZrO₂", "Local modes of C_O–Y_Zr in monoclinic ZrO₂, by charge", "Local modes of C_O–Y_Zr(-1) across hosts"], "method": "Every value is calculated by DFT, and not measured, in the plane-wave PAW program VASP 6.6.1, and is in the meta-GGA r²SCAN unless it's under another method's name. The cell has 72 sites, on the lattice of r²SCAN in our DFT code, with one mean-value k-point, a cutoff of 500 eV and the PAW files C_GW_new, O_GW_new, Y_sv and Zr_sv_GW. Its charge has a uniform background, and its forces no correction for that. Each run began with a rough one in PBEsol, from neutral atoms, whose mismatch in charge can set off a BRMIX warning there. The form and spin that it starts from were the lowest at this charge in HSE06, in a search of many sites, shapes and spins in our DFT code, on an earlier build, in which this charge is stable for some Fermi levels. That leaves out states whose carrier spreads into the host's bands. Such a search misses a lower form in about 4% of cases. r²SCAN relaxed that start, and moved the light atom (C#1) by ±0.02 Å along three axes. The other force constants began as the perfect supercell's in r²SCAN, with guessed springs for new bonds. Those that a local mode needs were then calculated, by further moves along it, until at least 95% of it lay along calculated moves. That analysis is by our own code. To compare methods, the screened hybrid HSE06 and the GGAs PBEsol and RPBE were each set to relax the defect in that cell, and to move it there along the highest of those modes, up to three (only the highest of a degenerate set), allowing for a small change in their shape. All keep that one lattice. Each method's own would change its values. There is no dispersion term, spin–orbit coupling, temperature or zero-point expansion of the lattice.", "lab_check": "For modes of heavier atoms, r²SCAN passed a check against 45 measured lines in semiconductors, with none in an oxide. It found no mode for one. Its harmonic values of the rest were 2.0% off on average and 9% at worst, and its changes between defects in one host were 8% off, with the right sign in 269 of the 270 that were over 3%. HSE06 was about 2% off, and PBEsol and RPBE 3 to 4% too low. Over both H and heavier atoms, 45 isotope shifts were 4.6% off. Most of the measured lines were read in abstracts, reviews and tables, and no mode in a gap of the host's bands was among them.", "known_error": "In 95 defects in oxides, nitrides and other crystals with wide gaps, a cell of about twice this size changed local modes by 0.5% on average and 2.6% at most, but for one that relaxed otherwise. A 2×2×2 k-mesh changed those of about 120 defects by 0.2% on average and 3% at most. Harder PAW files at 950 eV changed 115 defects' modes by 0.5% on average and 7% at most. Moving every atom changed three defects' by at most 0.2%. A mode near a band's edge can count as local in one cell and not in another, and one can be missed if it's weakly localised, above all in a gap, or if it lies mostly on a displaced neighbour. Under 1,000 cm⁻¹ HSE06's values, which come from its forces, are now and then rough. ", "definitions": "A local mode here lies outside the perfect crystal's phonon bands (over 1% above their top, or in a gap and 2.5% clear of them), and has at least 30% of its kinetic energy on the light atoms and their neighbours. The defect's other atoms may have modes of their own, which are given apart, and only where they were calculated and lie over 2% above the bands. The point group is that of the atoms within about 3 Å of the defect, to 0.05 Å. Modes that it makes degenerate are given as one, at their mean, since the cell's shape and its k-points can split them, and can lower the point group too. Wavenumbers are harmonic unless they're called anharmonic, and are for each element's commonest isotope. Whether a mode shows in infrared absorption or Raman scattering isn't calculated. A light atom's force constants and own wavenumbers are with every other atom held, along its three principal axes, and aren't lines of a spectrum. Its quartiles are those of the wavenumbers among which its kinetic energy along that axis is shared once all atoms move. Inside the host's bands these are rough, since they rest mostly on the perfect crystal's force constants, and are no sharp lines. A small v is a vacancy.", "notes": ["In the search this charge was stable over less than 0.15 eV of Fermi levels in HSE06 and not stable in r²SCAN, so it may not occur in equilibrium."], "structure_in_r²SCAN": {"shape": "One C lies 0.58 Å from a 4-fold site of O, with 1 O at 1.56 Å, 3 Zr at 2.09 to 2.31 Å and 1 Y at 2.41 Å. One Y lies on a 7-fold site of Zr, with 6 O at 2.19 to 2.37 Å and 1 C at 2.41 Å. Those two atoms are 2.41 Å apart.", "point_group": "C1", "atoms_Å": {"C#1": "0.000 0.000 0.000", "O#2": "-1.280 -0.499 -0.731", "Zr#3": "-1.103 -1.111 1.388", "Zr#4": "-0.568 1.350 -1.565", "Zr#5": "1.503 -1.435 -1.010", "Y#6": "1.099 1.499 1.538"}, "largest_force_left_eV/Å": 0.008}, "electrons_in_r²SCAN": {"net_spin_μB": 0, "least_gap_within_one_spin_at_the_k_point_eV": 2.46, "energies_of_other_net_spins_above_it_unrelaxed_eV": {"2 μB": 2.34}}, "top_of_the_host's_phonon_bands_in_r²SCAN": "806 cm⁻¹, from the force constants of a perfect cell of 144 sites. Those lack the long-range field of the longest longitudinal optical waves, which may lie higher, or in a gap. Without that field a gap among the optical bands can also close, and a mode in it then isn't listed.", "local_modes": [{"r²SCAN_wavenumber_cm⁻¹": 834, "degeneracy": 1, "lies": "3% above the host's phonon bands, but so near them that the longest longitudinal optical waves, which the cell lacks, may reach it", "motion": "C#1 moves to and fro between Zr#3 and Zr#4, lengthening one distance as it shortens the other: an asymmetric stretch.", "shares_of_its_kinetic_energy": {"C#1": 0.74, "Zr#3": 0.03}, "moves_for_a_longest_of_1": {"C#1": "0.29 0.61 -0.74", "O#2": "-0.01 0.05 -0.07", "Zr#3": "-0.02 -0.04 0.05"}, "changes_of_bonds_with_those_moves": {"C#1–O#2": 0.11, "C#1–Zr#3": 1.03, "C#1–Zr#4": -0.89, "C#1–Zr#5": -0.13}, "isotopes_in_r²SCAN": [{"change": "¹³C in place of ¹²C at C#1", "no_value": "It then mixes with other modes, or no longer counts as local."}], "by_method_cm⁻¹": {"r²SCAN": 834, "HSE06": 838, "PBEsol": 803, "RPBE": 821}, "methods'_range_as_%_of_their_mean": 4.3}], "light_atoms_in_r²SCAN": [{"atom": "C#1", "neighbours_Å": {"O#2": 1.556, "Zr#3": 2.092, "Zr#4": 2.144, "Zr#5": 2.31, "Y#6": 2.412}, "principal_axes": [{"axis": "-0.28 -0.61 0.75", "force_constant_eV/Å²": 26.6, "own_wavenumber_cm⁻¹": 776, "quartiles_cm⁻¹": [770, 830, 830]}, {"axis": "0.68 0.43 0.60", "force_constant_eV/Å²": 17.6, "own_wavenumber_cm⁻¹": 631, "quartiles_cm⁻¹": [380, 750, 760]}, {"axis": "0.68 -0.67 -0.29", "force_constant_eV/Å²": 12.4, "own_wavenumber_cm⁻¹": 531, "quartiles_cm⁻¹": [460, 550, 580]}]}], "bonds_by_method_Å": {"C#1–O#2": {"r²SCAN": 1.556, "HSE06": 1.536, "PBEsol": 1.517, "RPBE": 1.561}}, "host_crystal": {"primitive_cell_Å": ["5.1534 0.0000 -0.0098", "0.0000 5.2249 0.0000", "-0.8617 0.0000 5.2606"], "supercell_matrices": {"72 sites": [[-1, 1, 1], [-1, -1, 1], [1, 0, 2]]}}, "run_times": ["r²SCAN relaxation, force constants and local modes, in VASP, in the small cell (72 atoms): 1,814 s on 16 vCPUs (AMD EPYC).", "HSE06 relaxation and displacements, in VASP, in the small cell (72 atoms): 2,674 s on 32 vCPUs (AMD EPYC).", "PBEsol relaxation and displacements, in VASP, in the small cell (72 atoms): 395 s on 16 vCPUs (AMD EPYC).", "RPBE relaxation and displacements, in VASP, in the small cell (72 atoms): 365 s on 16 vCPUs (AMD EPYC).", "r²SCAN single point at another spin, in VASP, in the small cell (72 atoms): 232 s on 16 vCPUs (AMD EPYC)."]}